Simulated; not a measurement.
{"series": "Reactions with Si2Cl6 in the gas: silylation, by its Si–SiCl3, at a precursor's Cl", "what_changes": "the precursor, which may be a fragment of one or the product of its earlier exchanges, and may never have been made", "about": "These values are gathered from the members' own records, and the series may have further members that aren't given here. A pair of members is compared in the methods that have both. The methods disagree on it if two put it in opposite orders, each by more than any stated margin, and it's otherwise too close to tell if one is within that margin. Signs are counted likewise. A percentage is null where the mean size is within the margin. Agreement between methods doesn't show that they're right.", "quantities": [{"quantity": "the reaction's enthalpy at 298 K, in kJ/mol", "methods_and_checks": ["Single points in def2-TZVPD in PySCF, on ωB97X-D3(BJ) structures (or in a few cases ωB97X-V's) that the learned potential OrbMol-v2 proposed, with harmonic thermal terms. Each is one reaction of free molecules in the gas, which was listed by rule, and the pair may react faster in another way. Against measurements on small molecules, ωB97M-V missed three of our five marks. Its reaction enthalpies are off by 7 kJ/mol on average (8%) in 27 cases with no transition metal, which passed, and by 20 (24%) in 14 with one, which missed. Its 16 rates of abstraction are off threefold on average, which passed. Its 12 other rates are off twentyfold, and their changes between like cases by 106%, which missed. The worst are its only two of transition metals: Ti(NMe2)4 with NH3 is ten million times too slow, for no known reason, and Fe(CO)4 with H2, which changes spin, 20,000 times too fast. Its 20 activation energies are off by 7 kJ/mol (42%), which missed. In that order CCSD(T), which lacks that Ti case, is off by 6%, 16%, elevenfold, eightfold and 21%. Four more cases have no calculated rate. Nearly all the rates are of silanes and germanes, and none is of Mo, W, Ru, Rh or Ir, nor of an exchange between centres, a silylation, an addition to an oxo or a transfer of O."], "members": [{"member": "Al(CH3)2Cl + Si2Cl6 → Al(SiCl3)(CH3)2 + SiCl4", "ωB97M-V": 67.6, "PW6B95-D3(BJ)": 67.5, "PBE0-D3(BJ)": 67.6, "r²SCAN-D4": 70.8}, {"member": "AlCl3 + Si2Cl6 → Al(SiCl3)Cl2 + SiCl4", "ωB97M-V": 54.8, "PW6B95-D3(BJ)": 53.7, "PBE0-D3(BJ)": 54.0, "r²SCAN-D4": 57.7}, {"member": "BCl3 + Si2Cl6 → BCl2SiCl3 + SiCl4", "ωB97M-V": -4.6, "PW6B95-D3(BJ)": 1.2, "PBE0-D3(BJ)": 3.8, "r²SCAN-D4": 0.1}, {"member": "CoCl2 + Si2Cl6 → Co(SiCl3)Cl + SiCl4 (CoCl2 as a quartet) (Co(SiCl3)Cl as a quartet)", "note": "Its own record has doubts.", "ωB97M-V": 42.6, "PW6B95-D3(BJ)": 45.1, "PBE0-D3(BJ)": 44.7, "r²SCAN-D4": 50.1}, {"member": "CrO2Cl2 + Si2Cl6 → CrO2(SiCl3)Cl + SiCl4", "note": "Its own record has doubts.", "ωB97M-V": -63.8, "PW6B95-D3(BJ)": -42.6, "PBE0-D3(BJ)": -34.1, "r²SCAN-D4": -15.4}, {"member": "CuCl + Si2Cl6 → Cu(SiCl3) + SiCl4", "note": "Its own record has doubts.", "ωB97M-V": -42.5, "PW6B95-D3(BJ)": -41.4, "PBE0-D3(BJ)": -37.1, "r²SCAN-D4": -49.7}, {"member": "GeCl4 + Si2Cl6 → GeCl3SiCl3 + SiCl4", "ωB97M-V": -46.6, "PW6B95-D3(BJ)": -43.1, "PBE0-D3(BJ)": -40.9, "r²SCAN-D4": -44.1}, {"member": "HfCl4 + Si2Cl6 → Hf(SiCl3)Cl3 + SiCl4", "note": "Its own record has doubts.", "ωB97M-V": 98.2, "PW6B95-D3(BJ)": 98.3, "PBE0-D3(BJ)": 105.4, "r²SCAN-D4": 107.5}, {"member": "InCl3 + Si2Cl6 → In(SiCl3)Cl2 + SiCl4", "ωB97M-V": -25.9, "PW6B95-D3(BJ)": -22.5, "PBE0-D3(BJ)": -19.7, "r²SCAN-D4": -22.3}, {"member": "IrCl(CO)3 + Si2Cl6 → Ir(SiCl3)(CO)3 + SiCl4", "ωB97M-V": -81.3, "PW6B95-D3(BJ)": -70.4, "PBE0-D3(BJ)": -67.8, "r²SCAN-D4": -67.4}, {"member": "IrCl3 + Si2Cl6 → Ir(SiCl3)Cl2 + SiCl4 (IrCl3 as a triplet) (Ir(SiCl3)Cl2 as a triplet)", "note": "Its own record has doubts.", "ωB97M-V": -184.6, "PW6B95-D3(BJ)": -171.5, "PBE0-D3(BJ)": -165.6, "r²SCAN-D4": -169.1}, {"member": "MoCl4 + Si2Cl6 → Mo(SiCl3)Cl3 + SiCl4 (MoCl4 as a triplet) (Mo(SiCl3)Cl3 as a triplet)", "ωB97M-V": -28.0, "PW6B95-D3(BJ)": -16.9, "PBE0-D3(BJ)": -15.1, "r²SCAN-D4": -11.7}, {"member": "MoCl5 + Si2Cl6 → Mo(SiCl3)Cl4 + SiCl4", "note": "Its own record has doubts.", "ωB97M-V": -58.0, "PW6B95-D3(BJ)": -48.3, "PBE0-D3(BJ)": -38.9, "r²SCAN-D4": -27.1}, {"member": "MoO2Cl2 + Si2Cl6 → MoO2(SiCl3)Cl + SiCl4", "note": "Its own record has doubts.", "ωB97M-V": 17.2, "PW6B95-D3(BJ)": 26.0, "PBE0-D3(BJ)": 30.2, "r²SCAN-D4": 36.7}, {"member": "MoOCl3 + Si2Cl6 → MoO(SiCl3)Cl2 + SiCl4", "ωB97M-V": -40.1, "PW6B95-D3(BJ)": -29.6, "PBE0-D3(BJ)": -26.6, "r²SCAN-D4": -21.3}, {"member": "MoOCl4 + Si2Cl6 → MoO(SiCl3)Cl3 + SiCl4", "ωB97M-V": -68.7, "PW6B95-D3(BJ)": -53.3, "PBE0-D3(BJ)": -47.3, "r²SCAN-D4": -32.1}, {"member": "NbCl5 + Si2Cl6 → Nb(SiCl3)Cl4 + SiCl4", "ωB97M-V": -5.5, "PW6B95-D3(BJ)": 1.6, "PBE0-D3(BJ)": 9.0, "r²SCAN-D4": 18.5}, {"member": "NiCl2 + Si2Cl6 → Ni(SiCl3)Cl + SiCl4 (NiCl2 as a triplet)", "note": "Its own record has doubts.", "ωB97M-V": 4.6, "PW6B95-D3(BJ)": 6.7, "PBE0-D3(BJ)": 20.2, "r²SCAN-D4": -11.1}, {"member": "PtCl2(CO)2 + Si2Cl6 → Pt(SiCl3)Cl(CO)2 + SiCl4", "ωB97M-V": -134.4, "PW6B95-D3(BJ)": -118.9, "PBE0-D3(BJ)": -113.1, "r²SCAN-D4": -109.4}, {"member": "ReCl5 + Si2Cl6 → Re(SiCl3)Cl4 + SiCl4 (ReCl5 as a triplet) (Re(SiCl3)Cl4 as a triplet)", "note": "Its own record has doubts.", "ωB97M-V": -53.0, "PW6B95-D3(BJ)": -46.6, "PBE0-D3(BJ)": -36.9, "r²SCAN-D4": -32.0}, {"member": "RhCl(CO)2 + Si2Cl6 → Rh(SiCl3)(CO)2 + SiCl4", "note": "Its own record has doubts.", "ωB97M-V": -89.4, "PW6B95-D3(BJ)": -81.3, "PBE0-D3(BJ)": -71.4, "r²SCAN-D4": -72.9}, {"member": "RhCl3 + Si2Cl6 → Rh(SiCl3)Cl2 + SiCl4", "note": "Its own record has doubts.", "ωB97M-V": -185.1, "PW6B95-D3(BJ)": -172.0, "PBE0-D3(BJ)": -166.9, "r²SCAN-D4": -165.1}, {"member": "RuCl4 + Si2Cl6 → Ru(SiCl3)Cl3 + SiCl4", "note": "Its own record has doubts.", "ωB97M-V": -143.7, "PW6B95-D3(BJ)": -133.6, "PBE0-D3(BJ)": -131.5, "r²SCAN-D4": -129.5}, {"member": "ScCl3 + Si2Cl6 → Sc(SiCl3)Cl2 + SiCl4", "note": "Its own record has doubts.", "ωB97M-V": 51.5, "PW6B95-D3(BJ)": 53.5, "PBE0-D3(BJ)": 60.4, "r²SCAN-D4": 59.6}, {"member": "SiH2Cl2 + Si2Cl6 → SiH2ClSiCl3 + SiCl4", "ωB97M-V": 6.1, "PW6B95-D3(BJ)": 7.2, "PBE0-D3(BJ)": 7.1, "r²SCAN-D4": 6.5}, {"member": "SiHCl3 + Si2Cl6 → SiHCl2SiCl3 + SiCl4", "ωB97M-V": 7.8, "PW6B95-D3(BJ)": 8.3, "PBE0-D3(BJ)": 8.3, "r²SCAN-D4": 8.4}, {"member": "SnCl2 + Si2Cl6 → Sn(SiCl3)Cl + SiCl4", "ωB97M-V": 32.0, "PW6B95-D3(BJ)": 36.1, "PBE0-D3(BJ)": 37.6, "r²SCAN-D4": 40.8}, {"member": "SnCl4 + Si2Cl6 → Sn(SiCl3)Cl3 + SiCl4", "ωB97M-V": -44.5, "PW6B95-D3(BJ)": -41.5, "PBE0-D3(BJ)": -39.4, "r²SCAN-D4": -41.0}, {"member": "TaCl5 + Si2Cl6 → Ta(SiCl3)Cl4 + SiCl4", "note": "Its own record has doubts.", "ωB97M-V": 22.5, "PW6B95-D3(BJ)": 24.2, "PBE0-D3(BJ)": 33.3, "r²SCAN-D4": 39.2}, {"member": "Ti(CH3)Cl3 + Si2Cl6 → Ti(SiCl3)(CH3)Cl2 + SiCl4", "ωB97M-V": 76.4, "PW6B95-D3(BJ)": 85.1, "PBE0-D3(BJ)": 89.1, "r²SCAN-D4": 97.7}, {"member": "TiCl4 + Si2Cl6 → Ti(SiCl3)Cl3 + SiCl4", "ωB97M-V": 50.9, "PW6B95-D3(BJ)": 62.7, "PBE0-D3(BJ)": 68.0, "r²SCAN-D4": 78.2}, {"member": "VCl4 + Si2Cl6 → V(SiCl3)Cl3 + SiCl4", "ωB97M-V": -1.6, "PW6B95-D3(BJ)": 13.8, "PBE0-D3(BJ)": 19.7, "r²SCAN-D4": 31.7}, {"member": "VOCl3 + Si2Cl6 → VO(SiCl3)Cl2 + SiCl4", "note": "Its own record has doubts.", "ωB97M-V": -3.0, "PW6B95-D3(BJ)": 14.5, "PBE0-D3(BJ)": 21.9, "r²SCAN-D4": 36.0}, {"member": "WCl5 + Si2Cl6 → W(SiCl3)Cl4 + SiCl4", "note": "Its own record has doubts.", "ωB97M-V": -22.7, "PW6B95-D3(BJ)": -18.2, "PBE0-D3(BJ)": -9.3, "r²SCAN-D4": -2.4}, {"member": "WO2Cl2 + Si2Cl6 → WO2(SiCl3)Cl + SiCl4", "ωB97M-V": 25.5, "PW6B95-D3(BJ)": 32.6, "PBE0-D3(BJ)": 36.6, "r²SCAN-D4": 40.9}, {"member": "WOCl4 + Si2Cl6 → WO(SiCl3)Cl3 + SiCl4", "ωB97M-V": -30.4, "PW6B95-D3(BJ)": -20.4, "PBE0-D3(BJ)": -15.5, "r²SCAN-D4": -6.8}, {"member": "YCl3 + Si2Cl6 → Y(SiCl3)Cl2 + SiCl4", "note": "Its own record has doubts. ", "ωB97M-V": 52.9, "PW6B95-D3(BJ)": 54.4, "PBE0-D3(BJ)": 62.0, "r²SCAN-D4": 62.2}, {"member": "ZnCl2 + Si2Cl6 → Zn(SiCl3)Cl + SiCl4", "ωB97M-V": -6.3, "PW6B95-D3(BJ)": -1.4, "PBE0-D3(BJ)": 1.8, "r²SCAN-D4": -2.1}, {"member": "ZrCl4 + Si2Cl6 → Zr(SiCl3)Cl3 + SiCl4", "note": "Its own record has doubts.", "ωB97M-V": 93.2, "PW6B95-D3(BJ)": 93.5, "PBE0-D3(BJ)": 100.5, "r²SCAN-D4": 103.0}], "agreement": {"margin": 4.0, "all methods": {"on_each_member's_sign": {"agree": 32, "disagree": 2, "too_close_to_tell": 5}, "on_each_pair's_order": {"agree": 667, "disagree": 35, "too_close_to_tell": 39}}, "PW6B95-D3(BJ) against ωB97M-V": {"on_each_member's_sign": {"agree": 34, "disagree": 0, "too_close_to_tell": 5}, "on_each_pair's_order": {"agree": 696, "disagree": 7, "too_close_to_tell": 38}, "mean_difference": 6.98, "mean_absolute_difference_as_percent_of_the_mean_size": 13.3, "mean_absolute_difference_in_changes_between_members_as_percent_of_their_mean_size": 8.4}, "PBE0-D3(BJ) against ωB97M-V": {"on_each_member's_sign": {"agree": 34, "disagree": 1, "too_close_to_tell": 4}, "on_each_pair's_order": {"agree": 688, "disagree": 8, "too_close_to_tell": 45}, "mean_difference": 11.9, "mean_absolute_difference_as_percent_of_the_mean_size": 22.5, "mean_absolute_difference_in_changes_between_members_as_percent_of_their_mean_size": 10.7}, "r²SCAN-D4 against ωB97M-V": {"on_each_member's_sign": {"agree": 32, "disagree": 2, "too_close_to_tell": 5}, "on_each_pair's_order": {"agree": 671, "disagree": 33, "too_close_to_tell": 37}, "mean_difference": 14.7, "mean_absolute_difference_as_percent_of_the_mean_size": 29.9, "mean_absolute_difference_in_changes_between_members_as_percent_of_their_mean_size": 18.8}}}, {"quantity": "the enthalpy of the fastest path's highest saddle over the free reactants at 298 K, in kJ/mol", "methods_and_checks": ["Single points in def2-TZVPD in PySCF, on ωB97X-D3(BJ) structures (or in a few cases ωB97X-V's) that the learned potential OrbMol-v2 proposed, with harmonic thermal terms. Each is one reaction of free molecules in the gas, which was listed by rule, and the pair may react faster in another way. Against measurements on small molecules, ωB97M-V missed three of our five marks. Its reaction enthalpies are off by 7 kJ/mol on average (8%) in 27 cases with no transition metal, which passed, and by 20 (24%) in 14 with one, which missed. Its 16 rates of abstraction are off threefold on average, which passed. Its 12 other rates are off twentyfold, and their changes between like cases by 106%, which missed. The worst are its only two of transition metals: Ti(NMe2)4 with NH3 is ten million times too slow, for no known reason, and Fe(CO)4 with H2, which changes spin, 20,000 times too fast. Its 20 activation energies are off by 7 kJ/mol (42%), which missed. In that order CCSD(T), which lacks that Ti case, is off by 6%, 16%, elevenfold, eightfold and 21%. Four more cases have no calculated rate. Nearly all the rates are of silanes and germanes, and none is of Mo, W, Ru, Rh or Ir, nor of an exchange between centres, a silylation, an addition to an oxo or a transfer of O."], "members": [{"member": "Al(CH3)2Cl + Si2Cl6 → Al(SiCl3)(CH3)2 + SiCl4", "ωB97M-V": 134.6, "PW6B95-D3(BJ)": 122.0, "PBE0-D3(BJ)": 127.4, "r²SCAN-D4": 139.3}, {"member": "BCl3 + Si2Cl6 → BCl2SiCl3 + SiCl4", "ωB97M-V": 234.9, "PW6B95-D3(BJ)": 218.6, "PBE0-D3(BJ)": 224.1, "r²SCAN-D4": 235.2}, {"member": "CrO2Cl2 + Si2Cl6 → CrO2(SiCl3)Cl + SiCl4", "note": "Its own record has doubts.", "ωB97M-V": 216.1, "PW6B95-D3(BJ)": 192.5, "PBE0-D3(BJ)": 208.2, "r²SCAN-D4": 213.0}, {"member": "CuCl + Si2Cl6 → Cu(SiCl3) + SiCl4", "note": "Its own record has doubts.", "ωB97M-V": -0.7, "PW6B95-D3(BJ)": -12.8, "PBE0-D3(BJ)": -13.9, "r²SCAN-D4": -61.1}, {"member": "GeCl4 + Si2Cl6 → GeCl3SiCl3 + SiCl4", "ωB97M-V": 297.9, "PW6B95-D3(BJ)": 282.9, "PBE0-D3(BJ)": 290.2, "r²SCAN-D4": 295.5}, {"member": "HfCl4 + Si2Cl6 → Hf(SiCl3)Cl3 + SiCl4", "note": "Its own record has doubts.", "ωB97M-V": 176.9, "PW6B95-D3(BJ)": 158.2, "PBE0-D3(BJ)": 173.2, "r²SCAN-D4": 188.0}, {"member": "InCl3 + Si2Cl6 → In(SiCl3)Cl2 + SiCl4", "ωB97M-V": 131.8, "PW6B95-D3(BJ)": 122.7, "PBE0-D3(BJ)": 127.1, "r²SCAN-D4": 131.6}, {"member": "IrCl(CO)3 + Si2Cl6 → Ir(SiCl3)(CO)3 + SiCl4", "ωB97M-V": 99.2, "PW6B95-D3(BJ)": 93.0, "PBE0-D3(BJ)": 95.6, "r²SCAN-D4": 99.7}, {"member": "MoCl4 + Si2Cl6 → Mo(SiCl3)Cl3 + SiCl4 (MoCl4 as a triplet) (Mo(SiCl3)Cl3 as a triplet)", "ωB97M-V": 174.5, "PW6B95-D3(BJ)": 148.5, "PBE0-D3(BJ)": 165.2, "r²SCAN-D4": 170.6}, {"member": "MoO2Cl2 + Si2Cl6 → MoO2(SiCl3)Cl + SiCl4", "note": "Its own record has doubts.", "ωB97M-V": 223.3, "PW6B95-D3(BJ)": 200.0, "PBE0-D3(BJ)": 213.9, "r²SCAN-D4": 223.2}, {"member": "MoOCl3 + Si2Cl6 → MoO(SiCl3)Cl2 + SiCl4", "ωB97M-V": 164.9, "PW6B95-D3(BJ)": 143.6, "PBE0-D3(BJ)": 155.5, "r²SCAN-D4": 167.7}, {"member": "MoOCl4 + Si2Cl6 → MoO(SiCl3)Cl3 + SiCl4", "ωB97M-V": 185.0, "PW6B95-D3(BJ)": 162.8, "PBE0-D3(BJ)": 176.9, "r²SCAN-D4": 185.1}, {"member": "NbCl5 + Si2Cl6 → Nb(SiCl3)Cl4 + SiCl4", "ωB97M-V": 164.4, "PW6B95-D3(BJ)": 145.1, "PBE0-D3(BJ)": 157.0, "r²SCAN-D4": 168.4}, {"member": "NiCl2 + Si2Cl6 → Ni(SiCl3)Cl + SiCl4 (NiCl2 as a triplet)", "note": "Its own record has doubts.", "ωB97M-V": 70.4, "PW6B95-D3(BJ)": 52.7, "PBE0-D3(BJ)": 63.2, "r²SCAN-D4": 50.7}, {"member": "PtCl2(CO)2 + Si2Cl6 → Pt(SiCl3)Cl(CO)2 + SiCl4", "ωB97M-V": 182.8, "PW6B95-D3(BJ)": 169.5, "PBE0-D3(BJ)": 179.6, "r²SCAN-D4": 189.9}, {"member": "RhCl(CO)2 + Si2Cl6 → Rh(SiCl3)(CO)2 + SiCl4", "note": "Its own record has doubts.", "ωB97M-V": -16.0, "PW6B95-D3(BJ)": -21.3, "PBE0-D3(BJ)": -14.5, "r²SCAN-D4": -14.5}, {"member": "ScCl3 + Si2Cl6 → Sc(SiCl3)Cl2 + SiCl4", "note": "Its own record has doubts.", "ωB97M-V": 64.6, "PW6B95-D3(BJ)": 49.6, "PBE0-D3(BJ)": 60.3, "r²SCAN-D4": 68.8}, {"member": "SiH2Cl2 + Si2Cl6 → SiH2ClSiCl3 + SiCl4", "ωB97M-V": 255.6, "PW6B95-D3(BJ)": 242.4, "PBE0-D3(BJ)": 245.2, "r²SCAN-D4": 257.2}, {"member": "SiHCl3 + Si2Cl6 → SiHCl2SiCl3 + SiCl4", "ωB97M-V": 284.3, "PW6B95-D3(BJ)": 270.9, "PBE0-D3(BJ)": 275.0, "r²SCAN-D4": 286.0}, {"member": "SnCl2 + Si2Cl6 → Sn(SiCl3)Cl + SiCl4", "ωB97M-V": 120.9, "PW6B95-D3(BJ)": 108.1, "PBE0-D3(BJ)": 114.4, "r²SCAN-D4": 124.1}, {"member": "SnCl4 + Si2Cl6 → Sn(SiCl3)Cl3 + SiCl4", "ωB97M-V": 259.0, "PW6B95-D3(BJ)": 230.9, "PBE0-D3(BJ)": 246.6, "r²SCAN-D4": 251.7}, {"member": "TaCl5 + Si2Cl6 → Ta(SiCl3)Cl4 + SiCl4", "note": "Its own record has doubts.", "ωB97M-V": 167.9, "PW6B95-D3(BJ)": 150.5, "PBE0-D3(BJ)": 162.4, "r²SCAN-D4": 175.2}, {"member": "Ti(CH3)Cl3 + Si2Cl6 → Ti(SiCl3)(CH3)Cl2 + SiCl4", "ωB97M-V": 205.5, "PW6B95-D3(BJ)": 183.8, "PBE0-D3(BJ)": 200.1, "r²SCAN-D4": 213.7}, {"member": "TiCl4 + Si2Cl6 → Ti(SiCl3)Cl3 + SiCl4", "ωB97M-V": 218.1, "PW6B95-D3(BJ)": 192.5, "PBE0-D3(BJ)": 207.8, "r²SCAN-D4": 222.0}, {"member": "VCl4 + Si2Cl6 → V(SiCl3)Cl3 + SiCl4", "ωB97M-V": 219.3, "PW6B95-D3(BJ)": 191.8, "PBE0-D3(BJ)": 205.9, "r²SCAN-D4": 216.0}, {"member": "VOCl3 + Si2Cl6 → VO(SiCl3)Cl2 + SiCl4", "note": "Its own record has doubts.", "ωB97M-V": 219.9, "PW6B95-D3(BJ)": 193.5, "PBE0-D3(BJ)": 214.6, "r²SCAN-D4": 226.8}, {"member": "WCl5 + Si2Cl6 → W(SiCl3)Cl4 + SiCl4", "note": "Its own record has doubts.", "ωB97M-V": 152.4, "PW6B95-D3(BJ)": 133.5, "PBE0-D3(BJ)": 147.2, "r²SCAN-D4": 155.0}, {"member": "WO2Cl2 + Si2Cl6 → WO2(SiCl3)Cl + SiCl4", "ωB97M-V": 229.4, "PW6B95-D3(BJ)": 205.9, "PBE0-D3(BJ)": 220.4, "r²SCAN-D4": 229.2}, {"member": "WOCl4 + Si2Cl6 → WO(SiCl3)Cl3 + SiCl4", "ωB97M-V": 194.0, "PW6B95-D3(BJ)": 174.8, "PBE0-D3(BJ)": 188.6, "r²SCAN-D4": 198.2}, {"member": "YCl3 + Si2Cl6 → Y(SiCl3)Cl2 + SiCl4", "note": "Its own record has doubts.", "ωB97M-V": 51.1, "PW6B95-D3(BJ)": 39.6, "PBE0-D3(BJ)": 49.6, "r²SCAN-D4": 58.6}, {"member": "ZnCl2 + Si2Cl6 → Zn(SiCl3)Cl + SiCl4", "ωB97M-V": 147.8, "PW6B95-D3(BJ)": 130.0, "PBE0-D3(BJ)": 138.9, "r²SCAN-D4": 139.4}, {"member": "ZrCl4 + Si2Cl6 → Zr(SiCl3)Cl3 + SiCl4", "note": "Its own record has doubts.", "ωB97M-V": 172.1, "PW6B95-D3(BJ)": 152.4, "PBE0-D3(BJ)": 166.5, "r²SCAN-D4": 182.4}], "agreement": {"margin": 4.0, "all methods": {"on_each_member's_sign": {"agree": 31, "disagree": 0, "too_close_to_tell": 1}, "on_each_pair's_order": {"agree": 463, "disagree": 4, "too_close_to_tell": 29}}, "PW6B95-D3(BJ) against ωB97M-V": {"on_each_member's_sign": {"agree": 31, "disagree": 0, "too_close_to_tell": 1}, "on_each_pair's_order": {"agree": 475, "disagree": 0, "too_close_to_tell": 21}, "mean_difference": -17.9, "mean_absolute_difference_as_percent_of_the_mean_size": 10.6, "mean_absolute_difference_in_changes_between_members_as_percent_of_their_mean_size": 8.2}, "PBE0-D3(BJ) against ωB97M-V": {"on_each_member's_sign": {"agree": 31, "disagree": 0, "too_close_to_tell": 1}, "on_each_pair's_order": {"agree": 475, "disagree": 0, "too_close_to_tell": 21}, "mean_difference": -7.18, "mean_absolute_difference_as_percent_of_the_mean_size": 4.3, "mean_absolute_difference_in_changes_between_members_as_percent_of_their_mean_size": 4.5}, "r²SCAN-D4 against ωB97M-V": {"on_each_member's_sign": {"agree": 31, "disagree": 0, "too_close_to_tell": 1}, "on_each_pair's_order": {"agree": 466, "disagree": 4, "too_close_to_tell": 26}, "mean_difference": -0.478, "mean_absolute_difference_as_percent_of_the_mean_size": 3.7, "mean_absolute_difference_in_changes_between_members_as_percent_of_their_mean_size": 11.8}}}]}